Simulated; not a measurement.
{"series": "Adsorption of OH on bare TiO₂ and SrTiO₃", "what_changes": "the form and face", "about": "These values are gathered from the members' own records, and the series may have further members that aren't given here. A pair of members is compared in the methods that have both. The methods disagree on it if two put it in opposite orders, each by more than any stated margin, and it's otherwise too close to tell if one is within that margin. Signs are counted likewise. A percentage is null where the mean size is within the margin. Agreement between methods doesn't show that they're right.", "quantities": [{"quantity": "adsorption energy, in eV", "methods_and_checks": ["Plane-wave PAW DFT, with one adsorbate in a periodic slab's cell. A learned potential proposed the poses, r²SCAN+rVV10 relaxed the best, and the other functionals took its lowest structure, which they relaxed again on metals and left as it was elsewhere, so another form may be lower in them. Each value is for the lowest structure found in which the adsorbate stays whole, counted from the clean slab and the free adsorbate, and is negative for binding. A member that reacted in every start, or in effect in its lowest structure, is missing. Reactions weren't searched for and no barrier was calculated, so a member with no remark on a lower product may be only metastable too. Members can also differ in their cell, as each one's coverage shows, and unlike surfaces in their slab's thickness and in how fully they're ended."], "members": [{"member": "bare rutile TiO₂(110)", "note": "0.9 per nm²; O bonded to the surface's Ti at 1.78 Å, with 1 Ti–O bond of the slab opened; this state may have a partly filled band, so its energy may depend more than usual on the coverage; its class is unchecked against measurements; its own record has a doubt", "r²SCAN+rVV10": -1.35, "rev-vdW-DF2": -1.7, "RPBE-D3": -1.46, "HSE06-D3": -0.54}, {"member": "bare anatase TiO₂(101)", "note": "0.9 per nm²; O bonded to the surface's Ti at 2.10 Å; its class is unchecked against measurements", "r²SCAN+rVV10": -0.92, "rev-vdW-DF2": -1.0, "RPBE-D3": -0.76, "HSE06-D3": -0.7, "ωB97M-V": -0.65}, {"member": "bare anatase TiO₂(001)", "note": "0.8 per nm²; O bonded to the surface's Ti at 1.74 Å, hydrogen-bonded, with 1 Ti–O bond of the slab opened; counted from a metastable form of the clean slab; its class is unchecked against measurements", "r²SCAN+rVV10": -2.43, "rev-vdW-DF2": -2.32, "RPBE-D3": -2.08, "HSE06-D3": -2.45, "ωB97M-V": -2.22}, {"member": "bare tetragonal SrTiO₃(001), TiO₂-ended", "note": "0.8 per nm²; O bonded to the surface's Ti at 1.81 Å; this state may have a partly filled band, so its energy may depend more than usual on the coverage; its class is unchecked against measurements; its own record has a doubt", "r²SCAN+rVV10": -2.05, "rev-vdW-DF2": -2.39, "RPBE-D3": -2.18, "HSE06-D3": -1.33}, {"member": "bare tetragonal SrTiO₃(001), SrO-ended", "note": "0.8 per nm²; O bonded to the surface's Sr at 2.52 Å; its class is unchecked against measurements", "r²SCAN+rVV10": -1.83, "rev-vdW-DF2": -1.98, "RPBE-D3": -1.86, "HSE06-D3": -1.62, "ωB97M-V": -1.55}], "agreement": {"margin": 0.05, "all methods": {"on_each_member's_sign": {"agree": 5, "disagree": 0}, "on_each_pair's_order": {"agree": 7, "disagree": 3}}, "rev-vdW-DF2 against r²SCAN+rVV10": {"on_each_member's_sign": {"agree": 5, "disagree": 0}, "on_each_pair's_order": {"agree": 9, "disagree": 1}, "mean_difference": -0.162, "mean_absolute_difference_as_percent_of_the_mean_size": 12.0, "mean_absolute_difference_in_changes_between_members_as_percent_of_their_mean_size": 31.7}, "RPBE-D3 against r²SCAN+rVV10": {"on_each_member's_sign": {"agree": 5, "disagree": 0}, "on_each_pair's_order": {"agree": 9, "disagree": 1}, "mean_difference": 0.048, "mean_absolute_difference_as_percent_of_the_mean_size": 9.1, "mean_absolute_difference_in_changes_between_members_as_percent_of_their_mean_size": 33.1}, "HSE06-D3 against r²SCAN+rVV10": {"on_each_member's_sign": {"agree": 5, "disagree": 0}, "on_each_pair's_order": {"agree": 8, "disagree": 2}, "mean_difference": 0.388, "mean_absolute_difference_as_percent_of_the_mean_size": 23.1, "mean_absolute_difference_in_changes_between_members_as_percent_of_their_mean_size": 58.3}, "ωB97M-V against r²SCAN+rVV10": {"on_each_member's_sign": {"agree": 3, "disagree": 0}, "on_each_pair's_order": {"agree": 3, "disagree": 0}, "mean_difference": 0.253, "mean_absolute_difference_as_percent_of_the_mean_size": 14.7, "mean_absolute_difference_in_changes_between_members_as_percent_of_their_mean_size": 4.6}}}]}